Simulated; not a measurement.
{"formula": "In2S5", "space_group": "C2/c", "property": "band gap", "method": {"name": "HSE06, without phonons or spin–orbit coupling, but for the values that name the coupling", "program": "dft", "known_error": "In our tests on 150 semiconductors to which it gave 1 to 4 eV, HSE06 missed the measured gap by 0.3 eV on average, and was up to about 1 eV too narrow in ionic ones."}, "caution": "The crystal's structure or ground state is in some doubt; see the notes after the results.", "structure": {"cell": {"a": 14.901, "b": 3.989, "c": 34.318, "beta": 100.05}, "sites": [["In", "8f", 0.0272, 0.2107, 0.4505], ["In", "8f", 0.1186, 0.2932, 0.6203], ["In", "8f", 0.2029, 0.1701, 0.7868], ["S", "4e", 0, 0.4041, 0.25], ["S", "8f", 0.022, 0.2026, 0.126], ["S", "8f", 0.0501, 0.2973, 0.798], ["S", "8f", 0.0713, 0.2962, 0.5413], ["S", "8f", 0.189, -0.0605, 0.9629], ["S", "8f", 0.199, 0.2315, 0.9148], ["S", "8f", 0.1913, 0.1743, 0.7083], ["S", "8f", 0.2171, -0.0791, 0.8676]], "relaxed_in": "r²SCAN+rVV10", "starting_structure": "a guess, made by putting other elements into another crystal's structure, and relaxing or resizing it with learned potentials"}, "values": {"band_gap_eV": 1.92, "gap_type": "direct", "valence_top_at": "Γ", "conduction_bottom_at": "Γ", "least_direct_gap_eV": 1.92, "band_gap_with_spin_orbit_eV": 1.92}, "ground_state": {"method": "r²SCAN+rVV10", "program": "dft", "energy_above_hull_meV_per_atom": 81, "band_gap_eV": 1.4, "magnetic_order": "none"}, "notes_on_the_results": {"notes": ["Spin–orbit coupling doesn't change the gap in r²SCAN on this structure, and so is taken not to change HSE06's.", "The remaining notes are on the crystal's structure and ground state.", "The crystal's relaxation moved far from the starting structure.", "Another structure of this formula, one built by analogy with a form of In₂Te₅, in space group Cc, lies 8 meV per atom below the crystal."]}, "run_times": {"this_property": ["HSE06 single point with band energies (42 atoms, 12 k-points, bands at 2 k-points): 49 s on 32 vCPUs (AMD EPYC).", "r²SCAN single point, 2 runs (42 atoms): 12 s (20 k-points) and 17 s (45 k-points) on 16 vCPUs (AMD EPYC).", "r²SCAN single point with band energies, 2 runs (42 atoms, 20 k-points): 16 s (bands at 5 k-points) and 29 s (bands at 40 k-points) on 16 vCPUs (AMD EPYC).", "r²SCAN+SOC single point with band energies (42 atoms, 20 k-points, with a search for the band edges over many further k-points): 59 s on 16 vCPUs (AMD EPYC).", "Together these used 62 vCPU-minutes.", "Of these, the runs added for a study of the band edges with spin–orbit coupling (methods run: r²SCAN, r²SCAN+SOC) used 35 vCPU-minutes.", "A calculation may also rest on runs that weren't added for it."]}}